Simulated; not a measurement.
{"material": "amorphous Si₅₈Al₂₃Mg₁₉ oxide", "family": "silicate, aluminate and oxynitride glasses", "design": {"Al": 23, "Mg": 19, "Sr": 0, "La": 0, "Y": 0, "Sc": 0, "Ta": 0, "Ti": 0, "nitrogen": 0}, "nominal_atomic_percent": {"Si": 21.52, "Al": 8.53, "Mg": 7.05, "O": 62.89}, "method": "One small cell of this glass, which a learned potential quenched from the melt. r²SCAN in the DFT code relaxed the atoms without spin, in a cell whose volume the potential had set, and HSE06 was run on the result. A gap lies between a cell's highest filled and lowest empty levels at Γ, so tail and defect states count. The formation energy is from the elements' crystals and O₂ and N₂ molecules, with no correction. The quench is many orders of magnitude faster than any real melt's, and the glass has no hydrogen or pores, so a deposited film may be denser or lighter. This composition may crystallise or unmix when it is really melted.", "check_against_measurements": "None of these values has been checked against measurements.", "atoms_in_the_cell": {"Al": 6, "Mg": 6, "O": 49, "Si": 17}, "shows_crystalline_order": false, "formation_energy_ev_per_atom": -2.951, "r2scan_gap_ev": 4.486, "hse06_gap_ev": 5.6, "relaxation": {"converged": true, "steps": 5, "energy_change_ev": -0.076, "largest_force_left_ev_per_angstrom": 0.047}, "structure_from_the_learned_potential": {"cubic_cell_side_angstrom": 10.201, "positions_angstrom": {"Al": [[3.912, 0.725, 6.975], [4.997, 9.076, 1.85], [7.342, 4.634, 3.152], [5.181, 1.079, 9.656], [8.197, 7.231, 9.168], [10.126, 9.491, 5.616]], "Mg": [[6.684, 9.601, 7.128], [5.331, 1.517, 4.419], [7.747, 7.344, 4.39], [0.307, 5.312, 4.139], [3.221, 6.595, 2.408], [4.656, 3.365, 1.342]], "O": [[8.244, 6.459, 7.61], [4.02, 2.271, 6.169], [3.93, 2.346, 3.063], [5.923, 10.046, 0.625], [7.603, 6.442, 2.558], [9.352, 6.478, 5.105], [2.156, 6.587, 8.871], [7.937, 1.58, 8.017], [6.912, 0.913, 5.778], [0.786, 4.992, 0.169], [9.808, 8.336, 6.881], [1.546, 9.05, 5.071], [2.479, 0.713, 7.887], [5.568, 9.692, 3.384], [6.229, 2.502, 9.862], [9.055, 9.112, 4.195], [8.264, 1.094, 0.257], [3.622, 1.75, 10.095], [0.338, 2.73, 1.342], [3.885, 7.85, 4.208], [7.662, 8.968, 9.194], [5.529, 4.264, 6.512], [7.082, 5.43, 4.768], [6.314, 8.266, 5.547], [9.585, 0.915, 6.068], [1.204, 2.542, 9.226], [3.386, 4.354, 4.789], [8.11, 3.306, 6.141], [6.466, 3.196, 4.107], [0.643, 9.469, 2.258], [5.199, 0.296, 8.119], [8.253, 9.328, 1.754], [5.153, 7.289, 1.71], [3.312, 9.323, 1.731], [9.815, 7.269, 9.794], [3.025, 4.593, 7.34], [9.46, 1.298, 3.152], [2.752, 7.027, 6.343], [4.329, 10.01, 5.582], [9.082, 4.031, 3.172], [1.762, 6.592, 3.843], [0.58, 5.691, 7.014], [6.123, 4.687, 1.763], [1.784, 7.475, 0.998], [6.97, 6.494, 10.126], [1.276, 3.33, 3.661], [1.576, 10.181, 10.185], [8.89, 3.493, 9.634], [3.204, 4.613, 2.144]], "Si": [[7.81, 2.292, 9.455], [8.209, 1.673, 6.396], [5.073, 8.881, 4.727], [2.948, 3.595, 3.398], [10.09, 2.767, 2.867], [9.52, 6.748, 6.682], [1.817, 9.159, 1.218], [9.391, 9.878, 2.816], [6.792, 4.042, 5.507], [2.357, 7.684, 4.897], [2.203, 1.25, 9.361], [2.142, 5.966, 7.387], [7.596, 9.838, 0.365], [3.969, 3.872, 6.234], [6.451, 6.291, 1.406], [0.255, 3.482, 10.134], [1.011, 6.567, 10.032]]}}, "structure_relaxed_by_dft": {"cubic_cell_side_angstrom": 10.201, "positions_angstrom": {"Al": [[3.896, 0.729, 6.96], [4.993, 9.065, 1.836], [7.307, 4.629, 3.169], [5.192, 1.078, 9.634], [8.206, 7.218, 9.161], [10.14, 9.508, 5.646]], "Mg": [[6.66, 9.606, 7.084], [5.333, 1.508, 4.436], [7.759, 7.334, 4.414], [0.282, 5.334, 4.075], [3.215, 6.592, 2.416], [4.627, 3.368, 1.354]], "O": [[8.235, 6.45, 7.605], [4.011, 2.273, 6.155], [3.925, 2.354, 3.049], [5.931, 10.047, 0.615], [7.59, 6.437, 2.579], [9.375, 6.471, 5.117], [2.193, 6.586, 8.877], [7.926, 1.606, 8.017], [6.922, 0.921, 5.776], [0.8, 4.985, 0.171], [9.789, 8.34, 6.884], [1.546, 9.06, 5.069], [2.466, 0.7, 7.885], [5.58, 9.668, 3.367], [6.235, 2.505, 9.868], [9.06, 9.118, 4.216], [8.282, 1.096, 0.257], [3.626, 1.725, 10.097], [0.363, 2.713, 1.356], [3.882, 7.847, 4.202], [7.688, 8.959, 9.214], [5.53, 4.249, 6.514], [7.069, 5.431, 4.771], [6.315, 8.272, 5.532], [9.596, 0.931, 6.088], [1.213, 2.539, 9.234], [3.407, 4.357, 4.773], [8.108, 3.307, 6.121], [6.447, 3.197, 4.11], [0.64, 9.456, 2.265], [5.197, 0.305, 8.096], [8.25, 9.331, 1.768], [5.149, 7.276, 1.705], [3.305, 9.318, 1.74], [9.836, 7.255, 9.766], [3.024, 4.596, 7.33], [9.469, 1.3, 3.166], [2.722, 7.041, 6.338], [4.337, 10.029, 5.554], [9.068, 4.022, 3.157], [1.756, 6.606, 3.829], [0.575, 5.707, 7.072], [6.101, 4.69, 1.766], [1.788, 7.465, 0.993], [6.985, 6.496, 10.146], [1.267, 3.357, 3.664], [1.566, 10.168, 10.182], [8.895, 3.499, 9.668], [3.192, 4.62, 2.147]], "Si": [[7.822, 2.296, 9.461], [8.208, 1.685, 6.392], [5.071, 8.878, 4.714], [2.949, 3.598, 3.398], [10.089, 2.771, 2.873], [9.528, 6.748, 6.694], [1.809, 9.149, 1.212], [9.392, 9.876, 2.838], [6.784, 4.04, 5.507], [2.35, 7.692, 4.888], [2.197, 1.236, 9.358], [2.142, 5.968, 7.386], [7.615, 9.839, 0.368], [3.971, 3.876, 6.225], [6.459, 6.285, 1.414], [0.265, 3.475, 10.149], [1.028, 6.564, 10.013]]}}, "run_times": ["a learned potential's quench at 7 K/ps in LAMMPS, 4 melts to a run, 4 runs (399 atoms): 3,526 to 3,599 s each on 4 vCPUs (AMD EPYC).", "a learned potential's quench of 6 small cells in LAMMPS (78 atoms): 188 s on 4 vCPUs (AMD EPYC).", "r²SCAN relaxation, 6 runs (78 to 81 atoms): 26 to 82 s each on 16 vCPUs (Intel Xeon).", "r²SCAN single point, 6 runs (78 to 81 atoms): 6 to 16 s each on 16 vCPUs (Intel Xeon).", "HSE06 single point, 6 runs (78 to 81 atoms): 19 to 39 s each on 16 vCPUs (Intel Xeon)."]}